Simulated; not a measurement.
{"title": "A molecule breaks one of a surface atom's bonds (the etchant: HF; the proton's relay: HF; the surface: amorphous Si₂N₂O with 1.7 NH₂, 3.4 OH and 3.4 NH per nm²; the site: 2; the bond: to *O (a back bond); the atom's end groups: F₂; the atom's bonds to the solid: 2; the earlier steps: 1 × HF)", "sort": "a molecule breaks one of a surface atom's bonds", "series": [{"series": "A molecule breaks one of a surface atom's bonds (the etchant: HF; the surface: amorphous Si₂N₂O with 1.7 NH₂, 3.4 OH and 3.4 NH per nm²; the site: 2; the bond: to *O (a back bond); the atom's end groups: F₂; the atom's bonds to the solid: 2; the earlier steps: 1 × HF)", "what_changes": "the proton's relay", "here": "HF"}, {"series": "A molecule breaks one of a surface atom's bonds (the etchant: HF; the proton's relay: HF; the atom's end groups: F₂; the atom's bonds to the solid: 2; the earlier steps: 1 × HF; the kind of bond: one to the solid)", "what_changes": "the surface and its site, and where an atom has unlike bonds the one that breaks", "here": "amorphous Si₂N₂O with 1.7 NH₂, 3.4 OH and 3.4 NH per nm²; site 2; (*O)₂SiF₂; bond to *O (a back bond)"}, {"series": "A molecule breaks one of a surface atom's bonds (the etchant: HF; the proton's relay: HF; the surface: amorphous Si₂N₂O with 1.7 NH₂, 3.4 OH and 3.4 NH per nm²; the site: 2; the atom's end groups at first: F; the kind of bond: one to the solid; the earlier steps' gas: HF)", "what_changes": "the number of earlier steps on that atom, and where an atom has unlike bonds the one that breaks", "here": "1, (*O)₂SiF₂, bond to *O (a back bond)"}], "method": "The structures were to be converged with r²SCAN+rVV10 on a slab, in VASP 6.6.1, after any search for them with a learned potential.", "no_result": "An earlier step's product didn't relax, or didn't hold together, in DFT. ", "run_times": ["r²SCAN+rVV10 relaxation in VASP, with the learned potential PET-MAD choosing the steps (113 atoms): 473 s on 16 vCPUs (AMD EPYC).", "r²SCAN+rVV10 single point in VASP, after a rough start in RPBE, 3 runs (113 to 115 atoms): 223 to 973 s each on 32 vCPUs (AMD EPYC, Intel Xeon).", "search for the lowest product with the learned potential PET-MAD and D3(BJ) (115 atoms): 600 s on 16 vCPUs (AMD EPYC).", "r²SCAN+rVV10 relaxation in VASP, with the learned potential PET-MAD choosing the steps, 2 runs (113 to 115 atoms): 249 to 368 s each on 32 vCPUs (AMD EPYC).", "r²SCAN+rVV10 relaxation of a molecule in VASP, with the learned potential PET-MAD choosing the steps (2 atoms): 112 s on 8 vCPUs (AMD EPYC).", "r²SCAN+rVV10 single point of a molecule in VASP, after a rough start in RPBE (2 atoms): 94 s on 8 vCPUs (AMD EPYC)."]}